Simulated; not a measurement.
{"series": "Adsorption of the hydrides of C, N, O and F on chlorinated α-Al₂O₃(0001), with 5.1 terminal Cl and 5.1 bridging OH per nm²", "what_changes": "the element", "about": "These values are gathered from the members' own records, and the series may have further members that aren't given here. A pair of members is compared in the methods that have both. The methods disagree on it if two put it in opposite orders, each by more than any stated margin, and it's otherwise too close to tell if one is within that margin. Signs are counted likewise. A percentage is null where the mean size is within the margin. Agreement between methods doesn't show that they're right.", "quantities": [{"quantity": "adsorption energy, in eV", "methods_and_checks": ["Plane-wave PAW DFT, with one adsorbate in a periodic slab's cell. A learned potential proposed the poses, r²SCAN+rVV10 relaxed the best, and the other functionals took its lowest structure, which they relaxed again on metals and left as it was elsewhere, so another form may be lower in them. Each value is for the lowest structure found in which the adsorbate stays whole, counted from the clean slab and the free adsorbate, and is negative for binding. A member that reacted in every start, or in effect in its lowest structure, is missing. Reactions weren't searched for and no barrier was calculated, so a member with no remark on a lower product may be only metastable too. Members can also differ in their cell, as each one's coverage shows, and unlike surfaces in their slab's thickness and in how fully they're ended."], "members": [{"member": "CH4", "note": "0.7 per nm²; no bond to the surface; its class is unchecked against measurements", "r²SCAN+rVV10": -0.08, "rev-vdW-DF2": -0.08, "RPBE-D3": -0.11, "HSE06-D3": -0.11, "ωB97M-V": -0.09}, {"member": "NH3", "note": "0.7 per nm²; N bonded to the surface's Al at 2.05 Å, hydrogen-bonded; the search also met a lower product of a reaction, at -1.72 eV in r²SCAN+rVV10; its class is unchecked against measurements", "r²SCAN+rVV10": -1.03, "rev-vdW-DF2": -0.93, "RPBE-D3": -0.88, "HSE06-D3": -0.99, "ωB97M-V": -0.98}, {"member": "H2O", "note": "0.7 per nm²; O bonded to the surface's Al at 1.99 Å, hydrogen-bonded; its class is unchecked against measurements", "r²SCAN+rVV10": -0.86, "rev-vdW-DF2": -0.74, "RPBE-D3": -0.6, "HSE06-D3": -0.75, "ωB97M-V": -0.8}, {"member": "HF", "note": "0.7 per nm²; hydrogen-bonded; its class is unchecked against measurements", "r²SCAN+rVV10": -0.52, "rev-vdW-DF2": -0.44, "RPBE-D3": -0.33, "HSE06-D3": -0.42, "ωB97M-V": -0.45}], "agreement": {"margin": 0.05, "all methods": {"on_each_member's_sign": {"agree": 4, "disagree": 0}, "on_each_pair's_order": {"agree": 6, "disagree": 0}}, "rev-vdW-DF2 against r²SCAN+rVV10": {"on_each_member's_sign": {"agree": 4, "disagree": 0}, "on_each_pair's_order": {"agree": 6, "disagree": 0}, "mean_difference": 0.075, "mean_absolute_difference_as_percent_of_the_mean_size": 12.0, "mean_absolute_difference_in_changes_between_members_as_percent_of_their_mean_size": 11.9}, "RPBE-D3 against r²SCAN+rVV10": {"on_each_member's_sign": {"agree": 4, "disagree": 0}, "on_each_pair's_order": {"agree": 6, "disagree": 0}, "mean_difference": 0.143, "mean_absolute_difference_as_percent_of_the_mean_size": 25.3, "mean_absolute_difference_in_changes_between_members_as_percent_of_their_mean_size": 28.5}, "HSE06-D3 against r²SCAN+rVV10": {"on_each_member's_sign": {"agree": 4, "disagree": 0}, "on_each_pair's_order": {"agree": 6, "disagree": 0}, "mean_difference": 0.055, "mean_absolute_difference_as_percent_of_the_mean_size": 11.2, "mean_absolute_difference_in_changes_between_members_as_percent_of_their_mean_size": 15.0}, "ωB97M-V against r²SCAN+rVV10": {"on_each_member's_sign": {"agree": 4, "disagree": 0}, "on_each_pair's_order": {"agree": 6, "disagree": 0}, "mean_difference": 0.0425, "mean_absolute_difference_as_percent_of_the_mean_size": 7.6, "mean_absolute_difference_in_changes_between_members_as_percent_of_their_mean_size": 7.8}}}]}